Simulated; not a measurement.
{"property": "ideal biaxial strength", "host": "CdTe", "host_structure": "zinc-blende", "load": "biaxial tension in (1 1 0)", "series": ["Ideal strengths of zinc-blende CdTe", "The ideal strength of zinc-blende crystals in biaxial tension in (1 1 0)"], "definition": "The crystal is stretched equally along x and y, in (1 1 0), as in a strained film. It is free along the normal, and its atoms relax. The stress is the mean of xx and yy. The x axis is along [0 0 1]. The ideal strength is the first peak of the true stress against the engineering strain, along a path that keeps the cell's periodicity and the symmetry that the load leaves. It is an upper bound for a crystal with no defects, and real ones usually fail far below it.", "method": "r²SCAN, PBEsol and RPBE each relaxed the crystal and followed its own path, in VASP 6.6.1 (a patched build), in a cell of 2 atoms with 3,456 k-points and Gaussian smearing of 0.1 eV. All values are from plane waves to 600 eV and the PAW datasets Cd_GW and Te (but Te_GW in HSE06). Stresses were corrected for the basis's Pulay stress. An optimiser of ours relaxed whatever the load's symmetry leaves free, until what was left should change the stress by about 1% or 0.02 GPa, though a point, even the peak, can be some 6% high where the crystal is about to give way. The highest point was then nudged, within that symmetry, and relaxed again more tightly. A fall of under 2% or 0.03 GPa isn't counted as a peak. The peak is the highest calculated point, so its strain can be off by half a step, and its stress can be about 2% low. HSE06 is a single point at r²SCAN's peak, on 108 k-points. Its stress is the slope of its energy along that path, with r²SCAN's change to the finer mesh added, so it only estimates its own peak. The runs had no spin, and at the highest stress a start from parallel moments found no lower state. r²SCAN's path was tested near its highest stress, and further back if it was unstable there. The test took the phonons by finite displacements (Phonopy), at the 16 wavevectors of a supercell of 32 atoms with 32 k-points, and long waves in every direction from the elastic constants under that stress. It misses instabilities at other wavevectors, and any that has healed by that strain. Wavevectors are in the conventional cell's reciprocal vectors. Gaps are those on the k-mesh. There is no spin–orbit coupling, zero-point motion or temperature.", "known_errors": "Values of this sort haven't been checked against measurements. In a sample of cases, a finer k-mesh with less smearing moved most peaks by under 1%, but several metals' by up to 7%. Where a curve pauses, the mesh can also decide whether that pause counts as the first peak, and so change the value severalfold. Single points in a second code, our DFT code, on the same structures gave most peak stresses within 2%, and all over 1 GPa within 6%. Where PBEsol's peak was estimated in the same way as HSE06's, as a test, it missed that functional's own by 1% at the median, but by over 10% in a few cases.", "peak_stress_GPa": {"r2SCAN": 6.46, "PBEsol": 6.7, "RPBE": 4.4, "HSE06": 6.2}, "agreement": "The methods span 2.3 GPa, or 39% of their mean size.", "strain_at_the_peak_percent": {"r2SCAN": 16.0, "PBEsol": 16.0, "RPBE": 14.0}, "how_the_path_ends": {"r2SCAN, PBEsol and RPBE": "The stress passes through a smooth peak."}, "earlier_instability": "In r²SCAN the path becomes unstable at about 11.8% strain and 6.01 GPa, which is 93% of its highest stress, by a soft phonon at q = (0, 0, 1). Beyond that the crystal would leave this path. It may fail there, or turn into a less symmetric form that carries more, which wasn't followed.", "peak_stress_over_modulus_under_this_load_r2SCAN": 0.098, "unstrained_crystal": {"space_group": "F-43m (216)", "conventional_cell_to_which_the_indices_refer": {"r2SCAN": {"a_ang": 6.554}, "PBEsol": {"a_ang": 6.489}, "RPBE": {"a_ang": 6.717}}, "modulus_under_this_load_from_the_elastic_constants_r2SCAN_GPa": 66, "the_same_from_a_parabola_through_the_path's_first_three_points_r2SCAN_GPa": 66, "structure_r2SCAN": {"cell_ang": [[3.277, -2.317, 2.317], [3.277, 2.317, 2.317], [0.0, 0.0, 4.634]], "atoms_ang": ["Cd 0.000 0.000 0.000", "Te 1.638 0.000 2.317"]}}, "path_r2SCAN": {"columns": ["strain_percent", "stress_GPa", "energy_meV_per_atom", "volume_change_percent", "strain_along_z_percent", "the_Cd–Te_bond_that_stretches_most_ang", "gap_eV"], "rows": ["0.0 | 0.0 | 0.0 | 0.0 | 0.0 | 2.838 | 1.16", "0.8 | 0.53 | 0.9 | 0.9 | -0.7 | 2.85 | 1.08", "2.0 | 1.3 | 5.7 | 2.2 | -1.7 | 2.868 | 0.96", "4.0 | 2.56 | 22.8 | 4.7 | -3.2 | 2.905 | 0.75", "6.0 | 3.71 | 50.7 | 7.4 | -4.4 | 2.948 | 0.54", "8.0 | 4.7 | 88.4 | 10.3 | -5.4 | 2.997 | 0.34", "10.0 | 5.5 | 134.5 | 13.5 | -6.2 | 3.052 | 0.17", "12.0 | 6.08 | 187.4 | 17.0 | -6.7 | 3.116 | 0.0", "14.0 | 6.41 | 245.2 | 20.8 | -7.0 | 3.189 | 0.0", "16.0 | 6.46 | 305.7 | 25.1 | -7.0 | 3.273 | 0.0", "18.0 | 6.25 | 366.6 | 29.7 | -6.8 | 3.368 | 0.0"]}, "tests_of_stability_r2SCAN": {"columns": ["strain_percent", "lowest_phonon", "stiffness_of_the_softest_long_wave_GPa"], "rows": ["8.0 | 0.94 THz at q = (0.5, 0.5, 0) | 4.5", "10.0 | 0.82 THz at q = (0, 0, 1) | 3.8", "12.0 | 0.31i THz at q = (0, 0, 1) | 3.2", "14.0 | 1.09i THz at q = (0, 0, 1) | -11.4"]}, "path_PBEsol_strain_percent_and_stress_GPa": "0.0 0.0; 0.8 0.53; 2.0 1.31; 4.0 2.58; 6.0 3.73; 8.0 4.74; 10.0 5.56; 12.0 6.17; 14.0 6.56; 16.0 6.7; 18.0 6.63; 20.0 6.28", "path_RPBE_strain_percent_and_stress_GPa": "0.0 0.0; 0.8 0.44; 2.0 1.06; 4.0 2.03; 6.0 2.87; 8.0 3.55; 10.0 4.05; 12.0 4.34; 14.0 4.4; 15.0 4.35; 16.0 4.23", "at_the_highest_stress_r2SCAN": {"space_group": "Imm2 (44)", "stresses_xx_yy_zz_yz_xz_xy_GPa_tension_positive": [6.27, 6.64, 0.0, 0.0, 0.0, 0.0], "bonds_in_the_cell_with_their_lengths_unstrained_and_here_ang": ["2 Cd–Te: 2.84 to 3.27", "2 Cd–Te: 2.84 to 2.89"], "structure": {"cell_ang": [[3.801, -2.688, 2.154], [3.801, 2.688, 2.154], [0.0, 0.0, 4.308]], "atoms_ang": ["Cd -0.016 0.000 0.000", "Te 1.917 0.000 2.154"]}}, "gaps_there_on_HSE06's_mesh_eV": {"HSE06": 0.25, "r2SCAN": 0.02}, "run_times": ["r²SCAN relaxation of the crystal, in VASP (2 atoms): 207 s on 16 vCPUs (AMD EPYC).", "r²SCAN relaxations along the path, in VASP, 2 runs (2 atoms): 181 to 1,214 s each on 16 vCPUs (AMD EPYC).", "r²SCAN single point at the peak, and a trial of moments, in VASP (2 atoms): 376 s on 16 vCPUs (Intel Xeon).", "HSE06 single point at the peak, in VASP (2 atoms): 187 s on 32 vCPUs (Intel Xeon).", "r²SCAN single point at the peak, in VASP (2 atoms): 15 s on 16 vCPUs (AMD EPYC).", "r²SCAN phonons and stiffness of the unstrained crystal, in VASP (32 atoms): 2,375 s on 32 vCPUs (AMD EPYC).", "r²SCAN phonons and stiffness of the strained crystal, in VASP, 4 runs (32 atoms): 3,701 to 5,212 s each on 32 vCPUs (AMD EPYC).", "PBEsol relaxation of the crystal, in VASP (2 atoms): 34 s on 16 vCPUs (AMD EPYC).", "PBEsol relaxations along the path, in VASP (2 atoms): 553 s on 16 vCPUs (AMD EPYC).", "RPBE relaxation of the crystal, in VASP (2 atoms): 53 s on 16 vCPUs (AMD EPYC).", "RPBE relaxations along the path, in VASP (2 atoms): 630 s on 16 vCPUs (AMD EPYC)."]}